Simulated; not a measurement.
{"formula": "YNi4Cu", "space_group": "P-6m2", "property": "magnetic ground state among collinear orders", "method": {"name": "r²SCAN", "program": "dft", "known_error": "On metals of V to Ni other than oxides and halides in our tests, it told rightly whether a magnet has a net moment or is an antiferromagnet in 82 of 96, made strong magnets' net moments 14% too large on average, and gave moments to 13 of 22 that have no magnetic order. Its competing phases and elements may have used any of our builds. Put on one zero, their energies agreed within 0.13 meV per atom in nine of ten, but about one magnetic run in fifty ended in another state."}, "notes": ["The moments are spins alone, and a site's is that within a sphere whose radius is about 0.4 of its atom's shortest bond.", "A label such as Ni1 counts that element's sites, in the structure's order.", "Moments that are too large can reverse the polarisation's sign, as they do in iron.", "In our tests r²SCAN made most magnetic metals' net moments too large, a few by over half. A weak moment can be several times too large, and even a large one may not be real."], "caution": "Some of these results are doubtful; see the notes after them.", "structure": {"cell": {"a": 4.875, "c": 3.919}, "sites": [["Y", "1a", 0, 0, 0], ["Ni", "1c", "1/3", "2/3", 0], ["Ni", "3k", 0.4994, 0.5006, 0.5], ["Cu", "1e", "2/3", "1/3", 0]], "relaxed_in": "r²SCAN", "starting_structure": "a guess, made by putting other elements into another crystal's structure, and relaxing or resizing it with learned potentials"}, "values": {"magnetic_order": "ferromagnetic", "kind_of_order_is_decided_in_this_method": true, "net_moment_μB_per_formula_unit": 1.25, "magnetisation_T": 0.18, "site_moments_μB": {"Y": -0.05, "Ni1": 0.38, "Ni2": 0.38}, "spin_polarisation_at_fermi_level_percent": -53, "list_of_orders": [{"order": "parallel spins", "energy_meV_per_magnetic_atom": 0}, {"order": "spins opposed in half of the Ni1–Ni2 pairs at 4.21 Å (0.2 μB on only 3/4 of the Ni)", "energy_meV_per_magnetic_atom": 13.5}, {"order": "no moments", "energy_meV_per_magnetic_atom": 14.3}]}, "ground_state": {"method": "r²SCAN", "program": "dft", "energy_above_hull_meV_per_atom": 2}, "notes_on_the_results": {"notes": ["By their coarse meshes of k-points, the list's energies can be several meV off.", "The polarisation is averaged over about 0.1 eV, and is negative since it favours the minority spin.", "DFT often gives a metal weak moments that the real one lacks, so this one's may not be real.", "This is the lowest state found from eight collinear starts. The list's distances and energies, per Ni, are from rougher runs with fewer k-points, on the structure relaxed from parallel spins. With the two compared states relaxed and with the full k-points, the best other state lies 12.5 meV per Ni higher."]}}